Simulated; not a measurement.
{"series": "On bare wurtzite ZnO(10-10), HL hands one L to one Zn atom, while the rest of it bonds to an O atom", "what_changes": "the ligand L", "about": "These values are gathered from the members' own records, and the series may have further members that aren't given here. A pair of members is compared in the methods that have both. The methods disagree on it if two put it in opposite orders, each by more than any stated margin, and it's otherwise too close to tell if one is within that margin. Signs are counted likewise. A percentage is null where the mean size is within the margin. Agreement between methods doesn't show that they're right.", "quantities": [{"quantity": "the adsorption energy, in eV", "methods_and_checks": ["A model of a step in thermal atomic layer etching. Materials and reagents are varied systematically, so this pair needn't be a known or workable etch. A star marks what is bound to the surface. Each gas is the one written molecule, though some would condense or form dimers, as those of Al and Ga do strongly. Plane-wave PAW DFT on slabs in the DFT code, with no zero-point terms. A learned potential proposed the structures, r²SCAN+rVV10 converged them, and any other method is a single point on those. This sort of step hasn't been checked against measurements on surfaces. RPBE has no dispersion term, so can put a state that dispersion binds, as it does a large adsorbed molecule, far too high. The methods' agreement is therefore also counted without it. A search with twice the effort and another seed led DFT to a highest saddle or a product over 0.1 eV lower in 8 of 28 repeated cases (by up to 1.19 eV), and to another sort of outcome in 3. On bare oxides alone, it found a lower one in 4 of 7."], "members": [{"member": "acac", "note": "O* + Hacac → O–H* + acac*. acac is acetylacetonate.", "r²SCAN+rVV10": -1.56, "HSE06-D3(BJ)": -1.43, "rev-vdW-DF2": -1.24, "RPBE": -0.03, "ωB97M-V": -1.53}, {"member": "acnac", "note": "O* + Hacnac → O–H* + acnac*. acnac is 4-iminopent-2-en-2-olate.", "r²SCAN+rVV10": -1.87, "HSE06-D3(BJ)": -1.75, "rev-vdW-DF2": -1.56, "RPBE": -0.44, "ωB97M-V": -1.82}, {"member": "hfac", "note": "O* + Hhfac → O–H* + hfac*. hfac is hexafluoroacetylacetonate. Its own record lists a doubt. Its path starts with one bond already parted, for which no saddle was located. ", "r²SCAN+rVV10": -1.41, "HSE06-D3(BJ)": -1.12, "rev-vdW-DF2": -1.0, "RPBE": 0.48, "ωB97M-V": -1.32}, {"member": "tfac", "note": "O* + Htfac → O–H* + tfac*. tfac is trifluoroacetylacetonate. Its own record lists a doubt. Its path starts with one bond already parted, for which no saddle was located.", "r²SCAN+rVV10": -1.47, "HSE06-D3(BJ)": -1.27, "rev-vdW-DF2": -1.1, "RPBE": 0.22, "ωB97M-V": -1.43}], "agreement": {"margin": 0.03, "all methods but RPBE": {"on_each_member's_sign": {"agree": 4, "disagree": 0}, "on_each_pair's_order": {"agree": 6, "disagree": 0}}, "all methods": {"on_each_member's_sign": {"agree": 1, "disagree": 2, "too_close_to_tell": 1}, "on_each_pair's_order": {"agree": 6, "disagree": 0}}, "HSE06-D3(BJ) against r²SCAN+rVV10": {"on_each_member's_sign": {"agree": 4, "disagree": 0}, "on_each_pair's_order": {"agree": 6, "disagree": 0}, "mean_difference": 0.185, "mean_absolute_difference_as_percent_of_the_mean_size": 11.7, "mean_absolute_difference_in_changes_between_members_as_percent_of_their_mean_size": 39.5}, "rev-vdW-DF2 against r²SCAN+rVV10": {"on_each_member's_sign": {"agree": 4, "disagree": 0}, "on_each_pair's_order": {"agree": 6, "disagree": 0}, "mean_difference": 0.352, "mean_absolute_difference_as_percent_of_the_mean_size": 22.3, "mean_absolute_difference_in_changes_between_members_as_percent_of_their_mean_size": 23.8}, "ωB97M-V against r²SCAN+rVV10": {"on_each_member's_sign": {"agree": 4, "disagree": 0}, "on_each_pair's_order": {"agree": 6, "disagree": 0}, "mean_difference": 0.0525, "mean_absolute_difference_as_percent_of_the_mean_size": 3.3, "mean_absolute_difference_in_changes_between_members_as_percent_of_their_mean_size": 12.9}, "RPBE against r²SCAN+rVV10": {"on_each_member's_sign": {"agree": 1, "disagree": 2, "too_close_to_tell": 1}, "on_each_pair's_order": {"agree": 6, "disagree": 0}, "mean_difference": 1.64, "mean_absolute_difference_as_percent_of_the_mean_size": 103.6, "mean_absolute_difference_in_changes_between_members_as_percent_of_their_mean_size": 104.8}}}, {"quantity": "the reaction energy, in eV", "methods_and_checks": ["A model of a step in thermal atomic layer etching. Materials and reagents are varied systematically, so this pair needn't be a known or workable etch. A star marks what is bound to the surface. Each gas is the one written molecule, though some would condense or form dimers, as those of Al and Ga do strongly. Plane-wave PAW DFT on slabs in the DFT code, with no zero-point terms. A learned potential proposed the structures, r²SCAN+rVV10 converged them, and any other method is a single point on those. This sort of step hasn't been checked against measurements on surfaces. RPBE has no dispersion term, so can put a state that dispersion binds, as it does a large adsorbed molecule, far too high. The methods' agreement is therefore also counted without it. A search with twice the effort and another seed led DFT to a highest saddle or a product over 0.1 eV lower in 8 of 28 repeated cases (by up to 1.19 eV), and to another sort of outcome in 3. On bare oxides alone, it found a lower one in 4 of 7."], "members": [{"member": "acac", "note": "O* + Hacac → O–H* + acac*. acac is acetylacetonate. The surface after is in the lowest form that was found with the ligand on that atom, and not the path's own. The surface's own O may have changed sites or bonds in it.", "r²SCAN+rVV10": -2.41, "rev-vdW-DF2": -2.06, "RPBE": -1.08, "HSE06-D3(BJ)": -2.34, "ωB97M-V": -2.51}, {"member": "acnac", "note": "O* + Hacnac → O–H* + acnac*. acnac is 4-iminopent-2-en-2-olate. The surface after is in the lowest form that was found with the ligand on that atom, and not the path's own. The surface's own O may have changed sites or bonds in it.", "r²SCAN+rVV10": -2.2, "rev-vdW-DF2": -1.87, "RPBE": -0.91, "HSE06-D3(BJ)": -2.12, "ωB97M-V": -2.23}, {"member": "hfac", "note": "O* + Hhfac → O–H* + hfac*. hfac is hexafluoroacetylacetonate. The surface after is in the lowest form that was found with the ligand on that atom, and not the path's own. The surface's own O may have changed sites or bonds in it. Its own record lists a doubt.", "r²SCAN+rVV10": -2.63, "rev-vdW-DF2": -2.17, "RPBE": -1.02, "HSE06-D3(BJ)": -2.46, "ωB97M-V": -2.72}, {"member": "tfac", "note": "O* + Htfac → O–H* + tfac*. tfac is trifluoroacetylacetonate. The surface after is in the lowest form that was found with the ligand on that atom, and not the path's own. The surface's own O may have changed sites or bonds in it. Its own record lists a doubt.", "r²SCAN+rVV10": -2.49, "rev-vdW-DF2": -2.06, "RPBE": -0.97, "HSE06-D3(BJ)": -2.36, "ωB97M-V": -2.6}], "agreement": {"margin": 0.03, "all methods but RPBE": {"on_each_member's_sign": {"agree": 4, "disagree": 0}, "on_each_pair's_order": {"agree": 5, "disagree": 0, "too_close_to_tell": 1}}, "all methods": {"on_each_member's_sign": {"agree": 4, "disagree": 0}, "on_each_pair's_order": {"agree": 4, "disagree": 2}}, "rev-vdW-DF2 against r²SCAN+rVV10": {"on_each_member's_sign": {"agree": 4, "disagree": 0}, "on_each_pair's_order": {"agree": 5, "disagree": 0, "too_close_to_tell": 1}, "mean_difference": 0.393, "mean_absolute_difference_as_percent_of_the_mean_size": 16.1, "mean_absolute_difference_in_changes_between_members_as_percent_of_their_mean_size": 34.3}, "HSE06-D3(BJ) against r²SCAN+rVV10": {"on_each_member's_sign": {"agree": 4, "disagree": 0}, "on_each_pair's_order": {"agree": 5, "disagree": 0, "too_close_to_tell": 1}, "mean_difference": 0.113, "mean_absolute_difference_as_percent_of_the_mean_size": 4.6, "mean_absolute_difference_in_changes_between_members_as_percent_of_their_mean_size": 25.5}, "ωB97M-V against r²SCAN+rVV10": {"on_each_member's_sign": {"agree": 4, "disagree": 0}, "on_each_pair's_order": {"agree": 6, "disagree": 0}, "mean_difference": -0.0825, "mean_absolute_difference_as_percent_of_the_mean_size": 3.4, "mean_absolute_difference_in_changes_between_members_as_percent_of_their_mean_size": 18.2}, "RPBE against r²SCAN+rVV10": {"on_each_member's_sign": {"agree": 4, "disagree": 0}, "on_each_pair's_order": {"agree": 4, "disagree": 2}, "mean_difference": 1.44, "mean_absolute_difference_as_percent_of_the_mean_size": 59.1, "mean_absolute_difference_in_changes_between_members_as_percent_of_their_mean_size": 83.9}}}]}